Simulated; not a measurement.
{"series": "Paramagnetic pairs with C on a site of N in bulk hexagonal BN, at the charge -1", "what_changes": "its partner (a small v is a vacancy)", "about": "These values are gathered from the members' own records, and the series may have further members that aren't given here. A pair of members is compared in the methods that have both. The methods disagree on it if two put it in opposite orders, each by more than any stated margin, and it's otherwise too close to tell if one is within that margin. Signs are counted likewise. A percentage is null where the mean size is within the margin. Agreement between methods doesn't show that they're right.", "quantities": [{"quantity": "the principal hyperfine coupling of ¹¹B, for the shell and along the axis where it's largest in HSE06, in MHz", "methods_and_checks": ["These are calculated by DFT in VASP, in HSE06, a dielectric-dependent PBE0, r²SCAN and PBEsol, all at HSE06's static structure, with no spin–orbit coupling. Even in the hybrids, a small isotropic part can be off by tens of per cent or more for that reason, as each record's tests on radicals show. Each cell has one k-point. For the same spin density a coupling goes as 1/S. Against measured couplings, HSE06's median error in size was 7% for nuclei other than transition-metal guests' own, which passed our check, and 39% for those, which missed it: d³ and d⁵ ions were too small, and the d⁷ and d⁸ ions of Co, Ni and Cu too large."], "members": [{"member": "C_B, S = 1/2", "HSE06": 14.6, "DD-PBE0": 14.9, "r²SCAN": 19.1, "PBEsol": 9.71}, {"member": "C_N, S = 1/2", "HSE06": -29.6, "DD-PBE0": -30.2, "r²SCAN": -30.2, "PBEsol": -19.9}, {"member": "H_i, S = 1/2", "note": "never the lowest charge", "HSE06": 114.0, "DD-PBE0": 116.0, "r²SCAN": 137.0, "PBEsol": 93.2}, {"member": "v_B, S = 1/2", "note": "perhaps not the lowest state", "HSE06": -28.1, "DD-PBE0": -28.3, "r²SCAN": -29.9, "PBEsol": -21.4}], "agreement": {"margin": 1.0, "all methods": {"on_each_member's_sign": {"agree": 4, "disagree": 0}, "on_each_pair's_order": {"agree": 5, "disagree": 1}}, "DD-PBE0 against HSE06": {"on_each_member's_sign": {"agree": 4, "disagree": 0}, "on_each_pair's_order": {"agree": 6, "disagree": 0}, "mean_difference": 0.375, "mean_absolute_difference_as_percent_of_the_mean_size": 1.7, "mean_absolute_difference_in_changes_between_members_as_percent_of_their_mean_size": 1.8}, "r²SCAN against HSE06": {"on_each_member's_sign": {"agree": 4, "disagree": 0}, "on_each_pair's_order": {"agree": 5, "disagree": 0, "too_close_to_tell": 1}, "mean_difference": 6.28, "mean_absolute_difference_as_percent_of_the_mean_size": 16.0, "mean_absolute_difference_in_changes_between_members_as_percent_of_their_mean_size": 16.8}, "PBEsol against HSE06": {"on_each_member's_sign": {"agree": 4, "disagree": 0}, "on_each_pair's_order": {"agree": 5, "disagree": 1}, "mean_difference": -2.32, "mean_absolute_difference_as_percent_of_the_mean_size": 22.6, "mean_absolute_difference_in_changes_between_members_as_percent_of_their_mean_size": 21.8}}}, {"quantity": "the principal hyperfine coupling of ¹⁴N, for the shell and along the axis where it's largest in HSE06, in MHz", "methods_and_checks": ["These are calculated by DFT in VASP, in HSE06, a dielectric-dependent PBE0, r²SCAN and PBEsol, all at HSE06's static structure, with no spin–orbit coupling. Even in the hybrids, a small isotropic part can be off by tens of per cent or more for that reason, as each record's tests on radicals show. Each cell has one k-point. For the same spin density a coupling goes as 1/S. Against measured couplings, HSE06's median error in size was 7% for nuclei other than transition-metal guests' own, which passed our check, and 39% for those, which missed it: d³ and d⁵ ions were too small, and the d⁷ and d⁸ ions of Co, Ni and Cu too large."], "members": [{"member": "C_B, S = 1/2", "HSE06": -6.91, "DD-PBE0": -7.08, "r²SCAN": -5.72, "PBEsol": -4.82}, {"member": "C_N, S = 1/2", "HSE06": 2.99, "DD-PBE0": 2.97, "r²SCAN": 3.88, "PBEsol": 2.59}, {"member": "H_i, S = 1/2", "note": "never the lowest charge", "HSE06": 5.44, "DD-PBE0": 5.5, "r²SCAN": 6.63, "PBEsol": 4.35}, {"member": "v_B, S = 1/2", "note": "perhaps not the lowest state", "HSE06": -6.46, "DD-PBE0": -6.57, "r²SCAN": -2.22, "PBEsol": -6.59}], "agreement": {"margin": 1.0, "all methods": {"on_each_member's_sign": {"agree": 4, "disagree": 0}, "on_each_pair's_order": {"agree": 5, "disagree": 1}}, "DD-PBE0 against HSE06": {"on_each_member's_sign": {"agree": 4, "disagree": 0}, "on_each_pair's_order": {"agree": 5, "disagree": 0, "too_close_to_tell": 1}, "mean_difference": -0.06, "mean_absolute_difference_as_percent_of_the_mean_size": 1.7, "mean_absolute_difference_in_changes_between_members_as_percent_of_their_mean_size": 1.7}, "r²SCAN against HSE06": {"on_each_member's_sign": {"agree": 4, "disagree": 0}, "on_each_pair's_order": {"agree": 5, "disagree": 0, "too_close_to_tell": 1}, "mean_difference": 1.88, "mean_absolute_difference_as_percent_of_the_mean_size": 34.4, "mean_absolute_difference_in_changes_between_members_as_percent_of_their_mean_size": 21.6}, "PBEsol against HSE06": {"on_each_member's_sign": {"agree": 4, "disagree": 0}, "on_each_pair's_order": {"agree": 5, "disagree": 0, "too_close_to_tell": 1}, "mean_difference": 0.117, "mean_absolute_difference_as_percent_of_the_mean_size": 17.0, "mean_absolute_difference_in_changes_between_members_as_percent_of_their_mean_size": 21.1}}}]}